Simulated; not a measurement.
{"title": "Diffusion of In through V₂N, as an interstitial", "series": ["Guests in V₂N, between the sites", "In in conducting nitrides, between the sites"], "method": "Plane-wave PAW DFT in our DFT code, in a neutral periodic cell of the ideal crystal, of fixed size, at 0 K, with no zero-point energy or spin–orbit coupling. The learned potential PET-MAD-S 1.6 proposed starting structures, and gives none of the values. r²SCAN relaxed them with quicker settings: a 2×2×2 k-mesh, a smearing of 0.2 eV, coarser grids, larger cores for a host's late metals, and plane waves that fade out around 390 eV. r²SCAN's energies are single points at those structures, on a 6×6×6 mesh (interpolated from a coarser one) with that cutoff at 510 eV and a search for lower electronic and magnetic states, and are extrapolated from a smearing of 0.1 eV to none. PBEsol, RPBE and optB86b-vdW gave single points on the coarse mesh, with spin only where r²SCAN has moments and with those structures stretched to each one's own lattice, and take r²SCAN's correction for the mesh.", "search": "The potential found 44 forms and tried 132 paths between them. r²SCAN then made 36 relaxations, screened the saddles that could matter by single points, and made 23 climbing-image elastic bands, from bent starts. No saddle's vibrations were calculated. The search lets the guest push out a host atom that stays near, but adds no other defect to the ideal crystal. This is diffusion through the perfect lattice, while in a real film grain boundaries are often much faster.", "definitions": "The migration barrier is the highest saddle of the lowest path found on which the guest can travel without end, over the defect's lowest form. The highest saddle over the guest's own element is the solution energy plus the barrier. The guest comes from body-centred tetragonal In. A relaxation volume is by how much the defect would swell the crystal at a fixed shape (which the bulk modulus also assumes), and directions are on the conventional cell's three axes.", "known_errors": "Interstitials' barriers in compounds haven't been checked against measurements. In tests, a final mesh 1.6 times as dense moved 9 barriers by 0.01 eV on average (0.4% of their size, and 0.03 eV at most), and 21 vacancies' formation energies by 0.03 eV on average (1.4% of their size, and 0.13 eV at most). Cells of twice the size moved 14 barriers by 0.09 eV on average (3.0% of their size, and 0.39 eV at most), and 12 vacancies' formation energies by 0.07 eV on average (2.3% of their size, and 0.29 eV at most). VASP in our DFT code's place moved 7 barriers by 0.01 eV on average (0.3% of their size, and 0.02 eV at most), and 4 vacancies' formation energies by 0.01 eV on average (0.3% of their size, and 0.02 eV at most). The search can miss a lower path or form. Of 53 routes that a test searched again, twice as hard and with other potentials, 4 ended with a saddle or a resting form over 0.1 eV lower, and 2 with one that much higher, by up to 23% of the barrier. ", "host": {"name": "V₂N", "structure": "ε-Fe₂N type, a hexagonal metal with half its octahedral holes filled", "space_group": "P-31m (162)", "r²SCAN lattice constants, Å": [4.876, 4.876, 4.515], "r²SCAN bulk modulus, GPa": 287, "supercell": "108 sites, at least 10.75 Å from their images", "formation energy, eV per atom": {"r²SCAN": -1.1, "PBEsol": -1.12, "RPBE": -0.85, "optB86b-vdW": -1.1}, "r²SCAN mean Bader charges, e": {"V": 0.89, "N": -1.79}, "r²SCAN chemical potentials, in eV from the pure elements'": {"V-rich": {"V": 0.0, "N": -3.29}, "N-rich": {"V": -1.64, "N": 0.0}}}, "values": {"migration barrier, eV": {"r²SCAN": 2.38, "PBEsol": 2.08, "RPBE": 2.2, "optB86b-vdW": 2.08}, "solution energy, eV": {"r²SCAN": 7.55, "PBEsol": 7.63, "RPBE": 7.5, "optB86b-vdW": 7.4}, "highest saddle over the guest's own element, eV": {"r²SCAN": 9.94, "PBEsol": 9.71, "RPBE": 9.7, "optB86b-vdW": 9.47}, "directions": "That barrier is for travel within the (0 0 1) plane or any equivalent.", "migration barrier in all three dimensions (an upper bound), eV": {"r²SCAN": 3.26, "PBEsol": 3.2, "RPBE": 2.97, "optB86b-vdW": 3.09}, "agreement": "r²SCAN, PBEsol, RPBE and optB86b-vdW put the migration barrier from 2.08 to 2.38 eV, a spread of 13% of r²SCAN's value."}, "rates": {"about": "Each is log₁₀ of a rate in s⁻¹, as ν exp(−E/kT) with that functional's energy. ν is 3.1 THz, the frequency in a sine-shaped well of the limiting hop's r²SCAN height, length and mass. That leaves out the entropy and the number of equivalent hops, which can add two or more decades, and an error of 0.1 eV is 0.75 decades at 400 °C.", "one interstitial's passages over the highest saddle": {"100 °C": {"r²SCAN": -19.7, "PBEsol": -15.6, "RPBE": -17.3, "optB86b-vdW": -15.5}, "400 °C": {"r²SCAN": -5.3, "PBEsol": -3.1, "RPBE": -4.0, "optB86b-vdW": -3.0}, "800 °C": {"r²SCAN": 1.3, "PBEsol": 2.7, "RPBE": 2.1, "optB86b-vdW": 2.7}}}, "the lowest form, in r²SCAN": {"form": "The guest lies off the sites, 0.96 Å from the nearest. Empty or shared sites: N (1.0 Å from the guest), V (1.6 Å from the guest), V (1.6 Å from the guest), V (1.6 Å from the guest). An atom of V (2.4 Å from the guest) lies off the sites, 1.93 Å from an atom of N. An atom of V (2.4 Å from the guest) lies off the sites, 1.93 Å from an atom of N. An atom of V (2.4 Å from the guest) lies off the sites, 1.93 Å from an atom of N. An atom of N (3.1 Å from the guest) lies off the sites, 1.96 Å from an atom of V.", "guest's nearest atoms' distances, Å": {"V": [2.37, 2.37, 2.37, 2.67, 2.67, 2.67, 2.88, 2.88, 2.88]}, "guest's Bader charge, e": -0.78, "guest's Bader volume, Å³": 18.8, "guest's moment, μB": 0.0, "relaxation volume, Å³": 24.0, "atoms around the guest (x y z from it, Å)": "V 2.31 -0.29 -0.45; V -0.90 2.15 -0.44; V -1.41 -1.86 -0.45; V -1.68 -0.03 2.08; V 0.86 -1.44 2.08; V 0.82 1.47 2.08; V -1.62 0.02 -2.38; V 0.79 -1.42 -2.38; V 0.83 1.40 -2.38; N 0.00 0.00 3.08; N -2.57 -1.45 1.05; N 2.54 -1.50 1.05; N 0.03 2.95 1.05; N -2.50 1.46 -1.32; N 2.51 1.44 -1.32; N -0.01 -2.90 -1.32; V -3.25 0.02 -0.16; V 1.61 -2.83 -0.16; V 1.65 2.80 -0.16"}, "the highest saddle, in r²SCAN": {"on a hop in which": "the guest moves 0.93 Å and an atom of V moves 0.8 Å", "guest's nearest atoms' distances, Å": {"V": [2.34, 2.34, 2.47, 2.52, 2.59, 2.64, 2.82], "N": [2.37, 2.51, 2.55, 2.7, 2.9]}, "guest's Bader charge, e": -0.01, "guest's Bader volume, Å³": 15.1, "guest's moment, μB": 0.0, "relaxation volume, Å³": 19.3, "atoms around the guest (x y z from it, Å)": "V -0.59 1.58 -1.63; V 0.88 -1.05 1.90; N -1.01 -0.71 -2.02; V -0.15 -2.34 -0.79; N -1.07 2.25 0.32; V -1.85 0.80 1.51; N 1.43 0.73 -1.98; V 2.35 -0.77 -0.77; V 0.61 2.13 1.44; N 1.51 -2.21 0.34; V -2.59 -0.70 -0.86; N -0.98 -0.70 2.63; V -1.75 -2.06 1.43; N 1.46 0.70 2.62; V 2.23 2.10 -0.84; V 0.62 -0.67 -3.08; V 3.04 0.69 1.44"}, "path": {"about": "Energies here are r²SCAN's with the quicker settings, over form A, which is the lowest with the final ones. These hops can be repeated without end, and each round advances the guest by 2.44 Å along [0 1 0] on average.", "forms": {"A": {"energy, eV": 0.0, "form": "The guest lies off the sites, 0.96 Å from the nearest. Empty or shared sites: N (1.0 Å from the guest), V (1.6 Å from the guest), V (1.6 Å from the guest), V (1.6 Å from the guest). An atom of V (2.4 Å from the guest) lies off the sites, 1.93 Å from an atom of N. An atom of V (2.4 Å from the guest) lies off the sites, 1.93 Å from an atom of N. An atom of V (2.4 Å from the guest) lies off the sites, 1.93 Å from an atom of N. An atom of N (3.1 Å from the guest) lies off the sites, 1.96 Å from an atom of V."}, "B": {"energy, eV": 2.07, "form": "The guest lies off the sites, 1.57 Å from the nearest. Empty or shared sites: V (1.6 Å from the guest), V (1.6 Å from the guest). An atom of V (2.3 Å from the guest) lies off the sites, 1.95 Å from an atom of N. An atom of V (2.3 Å from the guest) lies off the sites, 1.95 Å from an atom of N."}, "C": {"energy, eV": 2.17, "form": "The guest lies off the sites, 0.86 Å from the nearest. Empty or shared site: V (0.9 Å from the guest). An atom of V (2.4 Å from the guest) lies off the sites, 2.2 Å from an atom of N."}}, "hops": [{"from": "B", "to": "C", "in which": "the guest moves 0.93 Å and an atom of V moves 0.8 Å", "top, eV": 2.33}, {"from": "C", "to": "B", "in which": "the guest moves 0.93 Å and an atom of V moves 0.8 Å", "top, eV": 2.33}, {"from": "B", "to": "B", "in which": "the guest moves 1.1 Å", "top, eV": 2.16}]}, "run_times": ["r²SCAN relaxation of the perfect supercell, in our DFT code (108 atoms): 55 s on 16 vCPUs (AMD EPYC).", "r²SCAN single points at the full cutoff, on the fine mesh with a search for lower electronic states, and on the coarse mesh, in our DFT code (108 atoms): 657 s on 16 vCPUs (AMD EPYC).", "single points in PBEsol, RPBE, optB86b-vdW, in our DFT code (108 atoms): 103 s on 8 vCPUs (AMD EPYC).", "relaxations of a reference crystal or molecule in each functional, in our DFT code, 8 runs (1 to 9 atoms): 8 to 49 s each on 8 vCPUs (AMD EPYC).", "a search for forms and paths with the learned potential PET-MAD-S 1.6, which only proposes structures (109 atoms): 2,522 s on 8 vCPUs (AMD EPYC).", "a stretch of the search for the lowest path, which is many r²SCAN relaxations and elastic bands, in our DFT code (109 atoms): 548 s on one H100.", "r²SCAN single points at the full cutoff, on the fine mesh with a search for lower electronic states, and on the coarse mesh, in our DFT code, 6 runs (109 atoms): 36 to 58 s each on one H100.", "single points in PBEsol, RPBE, optB86b-vdW, in our DFT code (109 atoms): 48 s on one H100."]}